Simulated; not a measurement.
{"material": "R-3m Ba₃As₂O₈(01-12) on Fm-3m SrF₂(110)", "family": "junctions of semiconductors and insulators", "design": {"substrate": "SrF2", "film": "Ba3As2O8", "fit": 1}, "method": "One abrupt interface between two stoichiometric slabs in vacuum, at 0 K, with the film strained to the substrate. Indices are on the axes of each space group's standard setting. Each crystal was relaxed beforehand in r²SCAN+rVV10 in VASP. The learned potential PET-MAD ranked its faces and endings, and with D3 chose the arrangement, and but for magnetic metals and some other magnets set the film's thinning and inner displacements and each slab's far face, which DFT holds as they are. r²SCAN+rVV10 in our DFT code (PAW, 480 eV, dipole correction) relaxed up to 6 Å on each side of the interface, and the same atoms of each slab alone, for up to three pairs of endings. The values are those of the pair with the highest work of separation less the cost of its two cuts, which is the potential's less what the bare slabs gain in DFT. Band edges are those of the unstrained bulk crystals in HSE06, plus any spin–orbit shift from r²SCAN in VASP, lined up by the atoms' potentials in each slab's middle, and followed to the interface along any field there.", "check_against_measurements": {"summary": "The valence offsets were compared with published measurements on 103 pairs, whatever face was measured, and the conduction offsets on 40, many of them derived from measured gaps. They were 0.91 and 0.93 eV off (root mean square). Half of the valence offsets were within 0.38 eV, but 19 missed by over 1 eV, and the worst by 3.9 eV. Sorted afterwards, those with a face that is said to be made neutral by a partly filled plane, or with a warning of a field, did no better than predicting no change, and those with a gap of over 6 eV were about 1.2 eV off. The work and the dipole are unchecked. About a fifth of the library was added after this comparison: most of its magnets, ordered alloys and semimetals, every crystal of over 24 atoms, and those with Pr, Nd or a noble gas.", "properties": {"valence offset": {"bar": "missed, with a mean error in a change of 0.92 eV, against a bar of 0.35 and 1.76 for predicting no change", "least_change_taken_as_resolved": "0.95 eV"}, "conduction offset": {"bar": "missed, with a mean error in a change of 0.70 eV, against a bar of 0.35 and 1.42 for predicting no change", "least_change_taken_as_resolved": "0.95 eV"}}}, "known_limit": "Our DFT code often warns that a k-mesh, which is shifted off Γ, lacks the crystal's symmetry. For 107 bulk crystals with that warning, the HSE06 gaps were within 0.1 eV of VASP's. Its effect on the slabs is untested.", "warnings": ["Nothing tests how far the two crystals would react in time, or whether this interface could be grown. Other faces, endings or oxygen contents can give very different values."], "substrate": {"formula": "SrF2", "space_group": "Fm-3m", "lattice_lengths_A": [5.774, 5.774, 5.774], "face": "(110)", "cells_in_the_ending": 1, "outer_planes_before_relaxing": "SrF₂, SrF₂ at 2.0 Å", "on_the_relaxed_bare_face": "each element's outermost atom lies at a depth of 0.0 Å for F and 0.1 Å for Sr", "hse06_gap_eV": 9.07, "r2scan_rvv10_gap_without_spin_orbit_coupling_eV": 7.5, "spin_orbit_coupling_included": true, "bare_ionisation_energy_eV": 8.59, "bare_electron_affinity_eV": -0.49}, "film": {"formula": "Ba3As2O8", "space_group": "R-3m", "lattice_lengths_A": [5.752, 5.752, 21.204], "face": "(01-12)", "cells_in_the_ending": 1, "outer_planes_before_relaxing": "BaO, O at 0.5 Å, As at 1.2 Å, BaO₄ at 2.0 Å", "on_the_relaxed_bare_face": "each element's outermost atom lies at a depth of 0.0 Å for O, 0.5 Å for Ba and 1.2 Å for As", "note": "The lattice lengths are the unstrained crystal's, and the bare levels the strained film's.", "hse06_gap_eV": 6.27, "r2scan_rvv10_gap_without_spin_orbit_coupling_eV": 5.1, "spin_orbit_coupling_included": true, "bare_ionisation_energy_eV": 6.98, "bare_electron_affinity_eV": 0.71}, "fit": "1 cell of Ba₃As₂O₈(01-12) on 2 of SrF₂(110), with [2-1-10] along [001], in 47.1 Å² and 106 atoms; the film is strained by +4.6% and +0.4% in the plane and −1.4% along its normal", "values": {"valence_offset_eV": 2.41, "conduction_offset_eV": -0.39, "work_of_separation_J_per_m2": 0.89, "shortest_distance_across_A": 2.37, "interface_dipole_eV": 0.81, "alignment": "straddling (type I), with the lower conduction edge in Ba₃As₂O₈ and the higher valence edge in Ba₃As₂O₈"}, "standard_errors": {}, "definitions": {"valence_offset_eV": "The film's valence edge less the substrate's.", "conduction_offset_eV": "The film's conduction edge less the substrate's.", "work_of_separation_J_per_m2": "The energy to part the interface into two relaxed slabs, with the film still strained.", "shortest_distance_across_A": "The shortest distance between an atom of the substrate and one of the film.", "interface_dipole_eV": "How far joining raises the film's levels against the substrate's, from where a common vacuum level puts them."}, "search": ["the learned potential PET-MAD, with D3's dispersion, relaxed 32 placings, and has a work of separation of 0.95 J/m² for this one", "SrF₂ ends, before relaxing and in one cell of its face, in SrF₂, SrF₂ at 2.0 Å", "Ba₃As₂O₈ ends, before relaxing and in one cell of its face, in BaO, O at 0.5 Å, As at 1.2 Å, BaO₄ at 2.0 Å"], "other_endings": [], "bonding": "shortest distance across 2.37 Å (O–Sr, the film's atom first); contacts within 1.17 times their covalent radii and 0.7 Å of both atoms' shortest: O–Sr 4.2 per nm² at 2.37–2.49 Å, Ba–F 4.2 per nm² at 2.73 Å", "structure": {"cell_A": [[0.0, 5.774, 0.0], [-8.165, 0.0, 0.0], [0.0, 0.0, 50.4]], "symbols": "Sr F F Sr F F Sr F F Sr F F Sr F F Sr F F Sr F F Sr F F Sr F F Sr F F Sr F F Sr F F Sr F F Sr F F Sr F F Sr F F Sr F F Sr F F O Ba O As O O Ba O O As O Ba O O Ba O As O O Ba O O As O Ba O O Ba O As O O Ba O O As O Ba O O Ba O As O O Ba O O As O Ba O", "substrate_atoms": 54, "positions_from_the_learned_potential_A": [[-4.08, 5.77, 7.5], [-2.04, 1.35, 7.37], [-2.04, 4.42, 7.37], [-2.04, 2.89, 9.33], [-4.08, 4.33, 9.41], [-4.08, 1.45, 9.41], [-4.08, 0.0, 11.45], [-2.04, 1.45, 11.42], [-2.04, 4.33, 11.42], [-2.04, 2.89, 13.47], [-4.08, 4.33, 13.47], [-4.08, 1.44, 13.47], [-4.08, 0.0, 15.51], [-2.04, 1.44, 15.51], [-2.04, 4.33, 15.51], [-2.04, 2.89, 17.56], [-4.08, 4.33, 17.56], [-4.08, 1.44, 17.56], [-4.09, 5.77, 19.62], [-2.06, 1.44, 19.6], [-2.06, 4.33, 19.6], [-2.07, 2.89, 21.66], [-4.12, 4.36, 21.73], [-4.12, 1.42, 21.73], [-3.98, 5.77, 23.8], [-1.98, 1.44, 23.61], [-1.98, 4.34, 23.59], [-0.0, 5.77, 7.5], [-6.12, 1.35, 7.37], [-6.12, 4.42, 7.37], [-6.13, 2.89, 9.33], [-8.16, 4.33, 9.41], [-8.16, 1.45, 9.41], [-0.0, 0.0, 11.45], [-6.12, 1.45, 11.42], [-6.12, 4.33, 11.42], [-6.12, 2.89, 13.47], [0.0, 4.33, 13.47], [0.0, 1.44, 13.47], [0.0, 0.0, 15.51], [-6.12, 1.44, 15.51], [-6.12, 4.33, 15.51], [-6.12, 2.89, 17.56], [0.0, 4.33, 17.56], [0.0, 1.44, 17.56], [-8.16, 5.77, 19.55], [-6.1, 1.45, 19.61], [-6.1, 4.32, 19.61], [-6.09, 2.89, 21.68], [-8.13, 4.28, 21.53], [-8.14, 1.49, 21.53], [-0.04, 5.77, 23.4], [-6.23, 1.48, 23.84], [-6.23, 4.3, 23.85], [-5.8, 2.9, 43.03], [-6.48, 0.04, 42.52], [-3.01, 2.94, 42.3], [-4.61, 2.92, 41.84], [-0.01, 4.36, 41.05], [-0.01, 1.46, 41.06], [-2.36, 0.02, 40.9], [-4.84, 1.51, 40.85], [-4.86, 4.33, 40.85], [-0.19, 2.91, 40.18], [-1.71, 2.9, 39.41], [-6.56, 0.02, 39.04], [-7.13, 2.9, 38.98], [-3.54, 0.04, 38.52], [-4.16, 2.91, 38.41], [-0.8, 0.0, 38.04], [-2.33, 0.02, 37.32], [-5.88, 1.41, 36.67], [-5.94, 4.43, 36.68], [-0.12, 2.91, 36.5], [-2.53, 4.42, 36.34], [-2.47, 1.39, 36.32], [-6.09, 0.03, 35.68], [-7.62, 5.76, 34.94], [-4.29, 2.91, 34.66], [-4.87, 0.06, 34.49], [-1.33, 2.87, 34.06], [-1.91, 0.03, 33.9], [-6.75, 2.97, 33.62], [-0.11, 2.91, 32.88], [-3.67, 4.29, 32.22], [-3.73, 1.55, 32.24], [-6.07, 0.02, 32.05], [-0.31, 1.53, 31.89], [-0.26, 4.28, 31.87], [-3.88, 2.92, 31.23], [-5.4, 2.94, 30.52], [-2.03, 0.03, 30.21], [-2.65, 2.89, 30.06], [-7.16, 0.05, 29.54], [-7.79, 2.91, 29.42], [-4.41, 0.02, 29.1], [-5.94, 0.03, 28.36], [-1.43, 1.42, 27.77], [-1.4, 4.41, 27.84], [-3.75, 2.94, 27.67], [-6.11, 4.35, 27.48], [-6.09, 1.48, 27.47], [-1.56, 0.0, 26.82], [-3.1, 5.72, 26.13], [-7.52, 2.89, 25.76], [-0.25, 5.76, 25.76]], "relaxed_positions_A": [[-4.08, 5.77, 7.5], [-2.04, 1.35, 7.37], [-2.04, 4.42, 7.37], [-2.04, 2.89, 9.33], [-4.08, 4.33, 9.41], [-4.08, 1.45, 9.41], [-4.08, 0.0, 11.45], [-2.04, 1.45, 11.42], [-2.04, 4.33, 11.42], [-2.04, 2.89, 13.47], [-4.08, 4.33, 13.47], [-4.08, 1.44, 13.47], [-4.08, 0.0, 15.51], [-2.04, 1.44, 15.51], [-2.04, 4.33, 15.51], [-2.04, 2.89, 17.56], [-4.08, 4.33, 17.56], [-4.08, 1.44, 17.56], [-4.09, 5.77, 19.61], [-2.06, 1.44, 19.6], [-2.06, 4.34, 19.6], [-2.08, 2.88, 21.65], [-4.12, 4.35, 21.71], [-4.12, 1.42, 21.72], [-3.99, 5.77, 23.79], [-1.98, 1.44, 23.61], [-1.98, 4.34, 23.58], [-0.0, 5.77, 7.5], [-6.12, 1.35, 7.37], [-6.12, 4.42, 7.37], [-6.13, 2.89, 9.33], [-8.16, 4.33, 9.41], [-8.16, 1.45, 9.41], [-0.0, 0.0, 11.45], [-6.12, 1.45, 11.42], [-6.12, 4.33, 11.42], [-6.12, 2.89, 13.47], [0.0, 4.33, 13.47], [0.0, 1.44, 13.47], [0.0, 0.0, 15.51], [-6.12, 1.44, 15.51], [-6.12, 4.33, 15.51], [-6.12, 2.89, 17.56], [0.0, 4.33, 17.56], [0.0, 1.44, 17.56], [-8.16, 5.77, 19.54], [-6.1, 1.45, 19.6], [-6.1, 4.32, 19.6], [-6.1, 2.89, 21.68], [-8.14, 4.28, 21.52], [-8.14, 1.49, 21.52], [-0.04, 5.77, 23.39], [-6.24, 1.48, 23.83], [-6.23, 4.3, 23.83], [-5.77, 2.91, 43.01], [-6.44, 0.04, 42.49], [-2.97, 2.94, 42.28], [-4.58, 2.92, 41.82], [0.03, 4.37, 41.03], [0.02, 1.46, 41.04], [-2.32, 0.03, 40.87], [-4.81, 1.51, 40.83], [-4.83, 4.33, 40.83], [-0.16, 2.91, 40.16], [-1.67, 2.91, 39.39], [-6.53, 0.03, 39.01], [-7.1, 2.91, 38.96], [-3.5, 0.04, 38.5], [-4.12, 2.92, 38.39], [-0.77, 0.01, 38.02], [-2.29, 0.02, 37.3], [-5.85, 1.41, 36.64], [-5.91, 4.44, 36.66], [-0.09, 2.91, 36.48], [-2.5, 4.42, 36.31], [-2.44, 1.39, 36.3], [-6.06, 0.03, 35.66], [-7.58, 5.76, 34.92], [-4.26, 2.91, 34.64], [-4.84, 0.07, 34.47], [-1.3, 2.88, 34.04], [-1.88, 0.03, 33.87], [-6.72, 2.97, 33.6], [-0.08, 2.91, 32.86], [-3.63, 4.3, 32.2], [-3.7, 1.55, 32.21], [-6.04, 0.03, 32.03], [-0.28, 1.53, 31.87], [-0.22, 4.28, 31.85], [-3.84, 2.92, 31.21], [-5.36, 2.95, 30.47], [-2.01, 0.04, 30.2], [-2.61, 2.89, 30.05], [-7.17, 0.05, 29.53], [-7.79, 2.92, 29.41], [-4.42, 0.02, 29.08], [-5.94, 0.03, 28.34], [-1.44, 1.43, 27.73], [-1.4, 4.41, 27.83], [-3.77, 2.96, 27.7], [-6.12, 4.36, 27.47], [-6.1, 1.48, 27.45], [-1.57, 0.0, 26.81], [-3.1, 5.7, 26.11], [-7.56, 2.89, 25.76], [-0.25, 5.76, 25.75]], "largest_force_eV_per_A": 0.067}, "run_times": ["structure search with the learned potential PET-MAD and D3 (106 atoms): 347 s on 16 vCPUs (Intel Xeon).", "r²SCAN+rVV10 potentials and edges of a bulk crystal in our DFT code, 2 runs (3 to 13 atoms): 8 s each on 16 vCPUs (AMD EPYC, Intel Xeon).", "HSE06 band edges of a bulk crystal in our DFT code, 2 runs (3 to 13 atoms): 9 to 15 s each on 16 vCPUs (AMD EPYC, Intel Xeon).", "r²SCAN+rVV10 relaxation of a slab in our DFT code, 3 runs (52 to 106 atoms): 21 to 233 s each on 16 vCPUs (Intel Xeon).", "r²SCAN+rVV10 single point of a slab in our DFT code, 3 runs (52 to 106 atoms): 42 to 162 s each on 16 vCPUs (Intel Xeon)."]}